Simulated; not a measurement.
{"series": "Adsorption of aniline on monoclinic ZrO₂(001)", "what_changes": "how the surface is ended", "about": "These values are gathered from the members' own records, and the series may have further members that aren't given here. A pair of members is compared in the methods that have both. The methods disagree on it if two put it in opposite orders, each by more than any stated margin, and it's otherwise too close to tell if one is within that margin. Signs are counted likewise. A percentage is null where the mean size is within the margin. Agreement between methods doesn't show that they're right.", "quantities": [{"quantity": "adsorption energy, in eV", "methods_and_checks": ["Plane-wave PAW DFT, with one adsorbate in a periodic slab's cell. A learned potential proposed the poses, r²SCAN+rVV10 relaxed the best, and the other functionals took its lowest structure, which they relaxed again on metals and left as it was elsewhere, so another form may be lower in them. Each value is for the lowest structure found in which the adsorbate stays whole, counted from the clean slab and the free adsorbate, and is negative for binding. A member that reacted in every start, or in effect in its lowest structure, is missing. Reactions weren't searched for and no barrier was calculated, so a member with no remark on a lower product may be only metastable too. Members can also differ in their cell, as each one's coverage shows, and unlike surfaces in their slab's thickness and in how fully they're ended."], "members": [{"member": "bare monoclinic ZrO₂(001)", "note": "0.9 per nm²; N bonded to the surface's Zr at 2.42 Å, hydrogen-bonded; counted from a metastable form of the clean slab", "r²SCAN+rVV10": -1.54, "rev-vdW-DF2": -1.35, "RPBE-D3": -1.26, "HSE06-D3": -1.64, "ωB97M-V": -1.64}, {"member": "fluorinated monoclinic ZrO₂(001), with 7.5 bridging F per nm²", "note": "0.9 per nm²; N bonded to the surface's Zr at 2.43 Å; its class is unchecked against measurements", "r²SCAN+rVV10": -1.53, "rev-vdW-DF2": -1.33, "RPBE-D3": -1.31, "HSE06-D3": -1.6, "ωB97M-V": -1.63}, {"member": "hydroxylated monoclinic ZrO₂(001), with 7.5 bridging OH per nm²", "note": "0.9 per nm²; N bonded to the surface's Zr at 2.47 Å, hydrogen-bonded; its class is unchecked against measurements", "r²SCAN+rVV10": -1.22, "rev-vdW-DF2": -1.06, "RPBE-D3": -1.04, "HSE06-D3": -1.28, "ωB97M-V": -1.27}], "agreement": {"margin": 0.05, "all methods": {"on_each_member's_sign": {"agree": 3, "disagree": 0}, "on_each_pair's_order": {"agree": 2, "disagree": 0, "too_close_to_tell": 1}}, "rev-vdW-DF2 against r²SCAN+rVV10": {"on_each_member's_sign": {"agree": 3, "disagree": 0}, "on_each_pair's_order": {"agree": 2, "disagree": 0, "too_close_to_tell": 1}, "mean_difference": 0.183, "mean_absolute_difference_as_percent_of_the_mean_size": 12.8, "mean_absolute_difference_in_changes_between_members_as_percent_of_their_mean_size": 12.5}, "RPBE-D3 against r²SCAN+rVV10": {"on_each_member's_sign": {"agree": 3, "disagree": 0}, "on_each_pair's_order": {"agree": 2, "disagree": 0, "too_close_to_tell": 1}, "mean_difference": 0.227, "mean_absolute_difference_as_percent_of_the_mean_size": 15.9, "mean_absolute_difference_in_changes_between_members_as_percent_of_their_mean_size": 31.3}, "HSE06-D3 against r²SCAN+rVV10": {"on_each_member's_sign": {"agree": 3, "disagree": 0}, "on_each_pair's_order": {"agree": 2, "disagree": 0, "too_close_to_tell": 1}, "mean_difference": -0.0767, "mean_absolute_difference_as_percent_of_the_mean_size": 5.4, "mean_absolute_difference_in_changes_between_members_as_percent_of_their_mean_size": 12.5}, "ωB97M-V against r²SCAN+rVV10": {"on_each_member's_sign": {"agree": 3, "disagree": 0}, "on_each_pair's_order": {"agree": 2, "disagree": 0, "too_close_to_tell": 1}, "mean_difference": -0.0833, "mean_absolute_difference_as_percent_of_the_mean_size": 5.8, "mean_absolute_difference_in_changes_between_members_as_percent_of_their_mean_size": 15.6}}}]}